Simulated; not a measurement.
{"formula": "CmCoH6", "space_group": "R-3m", "property": "magnetic ordering temperature, exchange couplings and magnons", "method": {"name": "r²SCAN fit to collinear orders' energies, with a classical Monte Carlo", "program": "The DFT code and UppASD 6.0.2", "known_error": "Our tests had too few crystals with such spins to give its error."}, "notes": ["These values belong to the calculated collinear order, which may well not be the real one, and another order would have others.", "The couplings are from the energies of collinear orders, with the relaxed crystal held. 20 runs were made, in cells of up to 32 atoms. The k-meshes have 36 to 81 points.", "The Curie–Weiss temperature is much rougher than an ordering temperature, and can have the wrong sign where couplings compete.", "With the same couplings, quantum spins S would have mean-field and Curie–Weiss temperatures (S + 1)/S times as large as these classical ones.", "The remaining notes are on the crystal's structure and ground state.", "Nearly all the compounds of Cm from which the hull is built are copies of like elements' compounds, so a missing competing phase is likelier than usual.", "The gap in r²SCAN is typically 20 to 30% too narrow, by our tests.", "With spin–orbit coupling a gap in r²SCAN is usually too narrow, so it needn't be nearer the real one than the gap without.", "r²SCAN can choose the wrong magnetic order, or give one to a crystal that really has none."], "caution": "Some of these results are doubtful; see the notes after them.", "structure": {"cell": {"a": 4.378, "c": 11.18}, "sites": [["Cm", "3a", 0, 0, 0], ["Co", "3b", 0, 0, 0.5], ["H", "18h", 0.1671, 0.8329, 0.241]], "relaxed_in": "r²SCAN", "starting_structure": "a guess, made by putting other elements into another crystal's structure, with its cell estimated from like compounds, by learned potentials and a fit to DFT's volumes"}, "values": {"curie_temperature_K": null}, "ground_state": {"method": "r²SCAN", "program": "dft", "energy_above_hull_meV_per_atom": 0, "magnetic_order": "ferromagnetic", "kind_of_order_is_decided_in_this_method": false}, "notes_on_the_results": {"notes": ["The fit is too poor for any of the figures below to be given as a value. Such a misfit comes from couplings of more than two spins, from orbitals that are filled differently in different orders, or from longer couplings than could be fitted.", "They are fitted to E = −Σ J e·e over pairs of unit vectors, so a positive J favours parallel spins. There are 7 couplings, out to 8.8 Å, which take in those of longer bonds. Of the couplings, 5 are too small to tell from none, and taken as none. The fit misses the energies by 0.06 meV per spin, where those energies span 0.50 meV per spin. The spins are Cm 7.0 μB, by the orders' net moments. Spin–orbit coupling is left out, and the functional describes the f moments of Cm badly, so what follows may be far from the truth.", "The chief couplings in meV, each with the first atom's number of such neighbours: Cm–Cm −0.06 (6 at 4.38 Å), −0.04 (6 at 8.76 Å).", "All of one atom's couplings add up to: Cm −0.62 meV.", "Cooled in UppASD, the model ends in a spiral or canted state, 0.47 meV per spin below this order. In that state the Cm–Cm pairs at 4.38 Å that are parallel in this order have a mean cosine of −0.50, and the Cm–Cm pairs at 8.76 Å that are parallel in this order have a mean cosine of −0.50.", "In a classical Monte Carlo (UppASD) the cooled state orders at 0.61 K, against 1.2 K in mean field. That state isn't the collinear order that was calculated. In one direction its order has next to no stiffness, since its layers or chains are hardly coupled or since couplings cancel, and a lone layer or chain of such spins never quite orders. So the Monte Carlo's figure is only an estimate: the temperature at which the order spreads across the finite sample that was simulated, or across one of its layers. Whether and where the real crystal orders would depend on its anisotropy and on quantum fluctuations, which are left out. The Curie–Weiss temperature is −2.4 K for these classical spins.", "The remaining notes are on the crystal's structure and ground state.", "The magnetic order is undecided, since the lowest states are too close to rank with confidence.", "The gap depends on the order: in r²SCAN and on the same k-points, another state, with opposed spins and no net moment, has a gap that is 0.67 eV wider."]}, "run_times": {"this_property": ["r²SCAN single point, 8 runs (spin-polarised): from 8 s (16 atoms, 81 k-points) to 18 s (32 atoms, 49 k-points) on 4 vCPUs, summing to 1.8 min.", "r²SCAN single point, 12 runs (32 atoms, spin-polarised): from 6 s (40 k-points) to 31 s (36 k-points) on 16 vCPUs, summing to 3.1 min.", "UppASD, classical Heisenberg Monte Carlo temperature scan with the model's ground state (1 spin and 6 couplings per cell, supercells of some thousands of spins): 98 s on 16 vCPUs (AMD EPYC).", "Together these used 82 vCPU-minutes."]}}